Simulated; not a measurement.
{"material": "Pm-3m NiAl(110) on P2₁/c HfO₂(10-1)", "family": "metals on semiconductors and insulators", "design": {"substrate": "HfO2", "film": "NiAl", "fit": 1}, "method": "One abrupt interface between two stoichiometric slabs in vacuum, at 0 K, with the film strained to the substrate. Indices are on the axes of each space group's standard setting. Each crystal was relaxed beforehand in r²SCAN+rVV10 in VASP. The learned potential PET-MAD ranked its faces and endings, and with D3 chose the arrangement, and but for magnetic metals and some other magnets set the film's thinning and inner displacements and each slab's far face, which DFT holds as they are. r²SCAN+rVV10 in our DFT code (PAW, 480 eV, dipole correction) relaxed up to 6 Å on each side of the interface, and the same atoms of each slab alone, for up to three pairs of endings. The values are those of the pair with the highest work of separation less the cost of its two cuts, which is the potential's less what the bare slabs gain in DFT. Band edges are those of the unstrained bulk crystals in HSE06, plus any spin–orbit shift from r²SCAN in VASP, lined up by the atoms' potentials in each slab's middle, and followed to the interface along any field there.", "check_against_measurements": {"summary": "The barriers were compared with published measurements on 249 pairs, whatever face was measured and with a pair's two barriers related by its measured gap, and were 0.45 eV off for electrons and 0.53 for holes (root mean square), with the largest misses on wide gaps. Their differences between two substrates under one metal beat predicting none, though for electrons only narrowly without the gaps of over 5 eV, but those between two metals on one substrate didn't: they were 0.44 eV off against 0.38, though 70% of those measured at 0.2 eV or more had the right sign. The works were compared with those of 62 pairs, mostly from liquid drops on ceramics or glass and then raised by 28% (the median by which the solid metals' calculated surface energies exceed their liquids' measured surface tensions), and were 0.76 J/m² too high on average, most of all on nitrides, SiC and diamond, and their differences were worse than predicting none (1.04 against 0.54 J/m²). The dipole is unchecked. Where two metals' barriers were calculated to differ by 0.65 eV or more, the measured difference was typically a third of that, so a ranking of metals is the calculation's, and may not hold in real contacts. The 25 electron barriers that were calculated at 0.6 eV or less, with 1.5 eV or more for holes, were 0.5 eV too low on average. About a fifth of the library was added after this comparison: most of its magnets, ordered alloys and semimetals, every crystal of over 24 atoms, and those with Pr, Nd or a noble gas. Eleven electron barriers with those metals, seven of them Cr's, were then 0.77 eV off, or 0.43 without Cr on BN, which was 2.2 eV too low. Three more were stopped unfinished.", "properties": {"electron barrier": {"bar": "missed, with an error in a change of substrate of 0.63 eV, against a bar of 0.40 and 1.31 for predicting no change", "least_change_taken_as_resolved": "0.65 eV"}, "hole barrier": {"bar": "missed, with an error in a change of substrate of 0.80 eV, against a bar of 0.40 and 1.71 for predicting no change", "least_change_taken_as_resolved": "0.8 eV"}}, "failed": {"a barrier's change between two metals on one substrate": "an error of 0.44 eV, against a bar of 0.40 and 0.38 for predicting no change", "work of separation": "an error in a change of 1.04 J/m², against a bar of 0.45 and 0.54 for predicting no change"}}, "known_limit": "Against measurements of liquid metals on crystals with a gap, this method's works of separation did worse than predicting no change. They are those of ideal, clean faces, and can be many times the measured ones, above all on diamond, SiC and nitrides.", "warnings": ["Nothing tests how far the two crystals would react in time, or whether this interface could be grown. Other faces, endings or oxygen contents can give very different values."], "caution": "Some of these results are doubtful; see the notes after them.", "substrate": {"formula": "HfO2", "space_group": "P2_1/c", "lattice_lengths_A": [5.093, 5.17, 5.267], "face": "(10-1)", "cells_in_the_ending": 1, "outer_planes_before_relaxing": "O, HfO at 0.7 Å, HfO at 1.1 Å, O₂ at 1.9 Å (the cut goes through a plane of O₂, and leaves it partly filled, with O)", "on_the_relaxed_bare_face": "each element's outermost atom lies at a depth of 0.0 Å for O and 1.0 Å for Hf", "hse06_gap_eV": 5.67, "r2scan_rvv10_gap_without_spin_orbit_coupling_eV": 4.57, "spin_orbit_coupling_included": true, "bare_ionisation_energy_eV": 7.58, "bare_electron_affinity_eV": 1.91}, "film": {"formula": "NiAl", "space_group": "Pm-3m", "lattice_lengths_A": [2.857, 2.857, 2.857], "face": "(110)", "cells_in_the_ending": 1, "outer_planes_before_relaxing": "NiAl, NiAl at 2.0 Å", "on_the_relaxed_bare_face": "each element's outermost atom lies at a depth of 0.0 Å for Al and 0.2 Å for Ni", "note": "The lattice lengths are the unstrained crystal's, and the bare levels the strained film's.", "bare_work_function_eV": 4.86}, "fit": "3 cells of NiAl(110) on 1 of HfO₂(10-1), with [1-11] along [010], in 34.6 Å² and 96 atoms; the film is strained by +4.5% and −4.2% in the plane and +0.5% along its normal", "values": {"electron_barrier_eV": 1.8, "hole_barrier_eV": 3.86, "work_of_separation_J_per_m2": 1.5, "shortest_distance_across_A": 1.81, "interface_dipole_eV": 1.14}, "standard_errors": {}, "definitions": {"electron_barrier_eV": "The substrate's conduction edge less the Fermi level.", "hole_barrier_eV": "The Fermi level less the substrate's valence edge.", "work_of_separation_J_per_m2": "The energy to part the interface into two relaxed slabs, with the film still strained.", "shortest_distance_across_A": "The shortest distance between an atom of the substrate and one of the film.", "interface_dipole_eV": "How far joining raises the film's levels against the substrate's, from where a common vacuum level puts them."}, "search": ["the learned potential PET-MAD, with D3's dispersion, relaxed 32 placings, and has a work of separation of 1.54 J/m² for this one", "HfO₂ ends, before relaxing and in one cell of its face, in O, HfO at 0.7 Å, HfO at 1.1 Å, O₂ at 1.9 Å (the cut goes through a plane of O₂, and leaves it partly filled, with O)", "NiAl ends, before relaxing and in one cell of its face, in NiAl, NiAl at 2.0 Å"], "other_endings": [], "bonding": "shortest distance across 1.81 Å (Al–O, the film's atom first); contacts within 1.17 times their covalent radii and 0.7 Å of both atoms' shortest: Al–O 5.8 per nm² at 1.81–1.92 Å, Ni–Hf 5.8 per nm² at 2.66–3.29 Å, Al–Hf 2.9 per nm² at 3.21 Å", "structure": {"cell_A": [[5.17, 0.0, 0.0], [0.0, 6.701, 0.0], [0.0, 0.0, 44.8]], "symbols": "O Hf O O Hf O O Hf O O Hf O O Hf O O Hf O O Hf O O Hf O O Hf O O Hf O O Hf O O Hf O O Hf O O Hf O O Hf O O Hf O O Hf O O Hf O O Hf O O Hf O Ni Al Ni Al Ni Al Ni Al Ni Al Ni Al Ni Al Ni Al Ni Al Ni Al Ni Al Ni Al Ni Al Ni Al Ni Al Ni Al Ni Al Ni Al", "substrate_atoms": 60, "positions_from_the_learned_potential_A": [[4.76, 5.87, 6.6], [5.0, 0.94, 7.54], [3.95, 2.89, 7.51], [1.23, 2.55, 7.72], [0.09, 4.4, 7.92], [0.97, 6.37, 8.56], [3.5, 0.72, 8.77], [2.74, 2.69, 9.21], [3.85, 4.68, 9.41], [1.33, 4.21, 9.75], [2.38, 6.15, 9.96], [1.71, 1.39, 10.49], [4.29, 2.51, 10.68], [4.95, 4.4, 11.33], [3.93, 6.39, 11.48], [1.25, 5.92, 11.75], [0.21, 1.22, 11.86], [0.85, 3.14, 12.52], [3.43, 4.24, 12.68], [2.8, 6.17, 13.32], [3.84, 1.45, 13.46], [1.33, 0.97, 13.72], [2.37, 2.94, 13.86], [1.74, 4.88, 14.49], [4.32, 5.98, 14.66], [4.96, 1.21, 15.29], [3.92, 3.19, 15.43], [1.25, 2.71, 15.69], [0.21, 4.68, 15.83], [0.85, 6.62, 16.47], [3.43, 1.02, 16.63], [2.8, 2.96, 17.27], [3.84, 4.93, 17.41], [1.33, 4.45, 17.67], [2.37, 6.43, 17.81], [1.74, 1.66, 18.44], [4.32, 2.76, 18.61], [4.96, 4.7, 19.24], [3.92, 6.67, 19.38], [1.25, 6.19, 19.64], [0.21, 1.47, 19.78], [0.85, 3.4, 20.42], [3.43, 4.5, 20.58], [2.79, 6.44, 21.21], [3.83, 1.7, 21.37], [1.33, 1.24, 21.65], [2.37, 3.22, 21.73], [1.71, 5.12, 22.4], [4.28, 6.26, 22.63], [4.97, 1.47, 23.19], [3.97, 3.4, 23.31], [1.31, 2.97, 23.66], [0.19, 4.95, 23.8], [0.92, 0.16, 24.37], [3.62, 1.35, 24.76], [2.78, 3.28, 25.11], [3.72, 5.16, 25.16], [1.23, 4.65, 25.67], [2.4, 6.66, 25.68], [1.83, 1.97, 26.4], [3.59, 1.13, 38.06], [2.73, 5.6, 38.2], [1.87, 0.02, 36.08], [4.45, 0.02, 36.13], [3.59, 1.13, 34.1], [2.73, 5.6, 34.09], [1.86, 0.03, 32.07], [4.46, 0.02, 32.08], [3.53, 1.14, 30.08], [2.79, 5.56, 30.14], [1.92, 6.56, 28.26], [4.47, 0.01, 28.11], [0.14, 5.6, 38.06], [4.45, 3.37, 38.2], [3.59, 4.48, 36.08], [1.0, 4.48, 36.13], [0.14, 5.6, 34.1], [4.45, 3.37, 34.09], [3.62, 4.47, 32.09], [1.02, 4.47, 32.07], [0.18, 5.57, 30.08], [4.42, 3.37, 30.03], [3.58, 4.48, 28.07], [0.9, 4.55, 27.54], [1.87, 3.37, 38.06], [1.0, 1.13, 38.2], [0.14, 2.25, 36.08], [2.73, 2.25, 36.13], [1.87, 3.37, 34.1], [1.0, 1.13, 34.09], [0.1, 2.25, 32.06], [2.69, 2.27, 32.05], [1.8, 3.4, 29.89], [0.96, 1.16, 30.05], [0.03, 2.33, 28.09], [2.73, 2.21, 27.97]], "relaxed_positions_A": [[4.76, 5.87, 6.6], [5.0, 0.94, 7.54], [3.95, 2.89, 7.51], [1.23, 2.55, 7.72], [0.09, 4.4, 7.92], [0.97, 6.37, 8.56], [3.5, 0.72, 8.77], [2.74, 2.69, 9.21], [3.85, 4.68, 9.41], [1.33, 4.21, 9.75], [2.38, 6.15, 9.96], [1.71, 1.39, 10.49], [4.29, 2.51, 10.68], [4.95, 4.4, 11.33], [3.93, 6.39, 11.48], [1.25, 5.92, 11.75], [0.21, 1.22, 11.86], [0.85, 3.14, 12.52], [3.43, 4.24, 12.68], [2.8, 6.17, 13.32], [3.84, 1.45, 13.46], [1.33, 0.97, 13.72], [2.37, 2.94, 13.86], [1.74, 4.88, 14.49], [4.32, 5.98, 14.66], [4.96, 1.21, 15.29], [3.92, 3.19, 15.43], [1.25, 2.71, 15.69], [0.21, 4.68, 15.83], [0.85, 6.62, 16.47], [3.43, 1.02, 16.63], [2.8, 2.96, 17.27], [3.84, 4.93, 17.41], [1.33, 4.45, 17.67], [2.37, 6.43, 17.81], [1.74, 1.66, 18.44], [4.32, 2.76, 18.61], [4.96, 4.7, 19.24], [3.92, 6.67, 19.38], [1.25, 6.19, 19.64], [0.21, 1.47, 19.78], [0.85, 3.4, 20.42], [3.43, 4.5, 20.58], [2.8, 6.43, 21.23], [3.84, 1.71, 21.36], [1.34, 1.24, 21.63], [2.38, 3.22, 21.75], [1.73, 5.13, 22.4], [4.32, 6.26, 22.58], [4.98, 1.47, 23.2], [3.97, 3.41, 23.3], [1.31, 2.97, 23.65], [0.19, 4.96, 23.8], [0.91, 0.17, 24.35], [3.6, 1.34, 24.69], [2.79, 3.28, 25.12], [3.71, 5.18, 25.12], [1.24, 4.66, 25.67], [2.39, 6.65, 25.68], [1.87, 1.95, 26.36], [3.55, 1.16, 38.12], [2.69, 5.63, 38.25], [1.82, 0.04, 36.14], [4.41, 0.04, 36.18], [3.55, 1.16, 34.15], [2.69, 5.63, 34.14], [1.79, 0.04, 32.1], [4.39, 0.04, 32.11], [3.46, 1.14, 30.1], [2.73, 5.56, 30.18], [1.89, 6.56, 28.28], [4.44, 0.03, 28.14], [0.1, 5.63, 38.12], [4.41, 3.39, 38.25], [3.55, 4.51, 36.14], [0.96, 4.51, 36.18], [0.1, 5.63, 34.15], [4.41, 3.39, 34.14], [3.57, 4.49, 32.16], [0.97, 4.49, 32.12], [0.12, 5.57, 30.11], [4.33, 3.38, 30.1], [3.51, 4.48, 28.1], [0.84, 4.55, 27.54], [1.83, 3.39, 38.12], [0.96, 1.16, 38.25], [0.1, 2.28, 36.14], [2.69, 2.28, 36.18], [1.82, 3.39, 34.15], [0.96, 1.16, 34.14], [0.06, 2.27, 32.09], [2.64, 2.28, 32.09], [1.7, 3.43, 29.91], [0.9, 1.17, 30.06], [-0.08, 2.38, 28.15], [2.62, 2.22, 27.99]], "largest_force_eV_per_A": 0.03}, "notes_on_the_results": {"warnings": ["HfO₂'s bare levels, and so the dipole, are those of its partly filled plane, and may be far from a real surface's. So may the line-up, where the crystals hardly bond."]}, "run_times": ["structure search with the learned potential PET-MAD and D3 (96 atoms): 192 s on 16 vCPUs (AMD EPYC).", "r²SCAN+rVV10 potentials and edges of a bulk crystal in our DFT code (12 atoms): 13 s on 16 vCPUs (AMD EPYC).", "HSE06 band edges of a bulk crystal in our DFT code (12 atoms): 9 s on 16 vCPUs (AMD EPYC).", "r²SCAN+rVV10 relaxation of a slab in our DFT code, 3 runs (36 to 96 atoms): 63 to 533 s each on 16 vCPUs (AMD EPYC, Intel Xeon).", "r²SCAN+rVV10 single point of a slab in our DFT code, 3 runs (36 to 96 atoms): 34 to 281 s each on 16 vCPUs (AMD EPYC, Intel Xeon)."]}